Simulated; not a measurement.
{"property": "segregation of a dopant, solute or vacancy to a planar fault", "host": "Ti", "host_structure": "hcp", "fault": "top of the slip by 1/3[-1 2 -1 0] on (1 0 -1 0)", "guest": "Pd on a site of Ti", "series": ["Guests on sites of Ti at the top of the slip by 1/3[-1 2 -1 0] on (1 0 -1 0) in hcp Ti"], "definition": "A negative one means that the fault binds the guest. The crystal has slipped by 0.35 of the vector, where its energy is highest, so a negative one lowers the barrier to slip.", "method": "r²SCAN, with plane waves and PAW, in a fixed periodic cell of 144 sites, in which the faults lie 23 Å apart and the guest 11.0 Å from its images. The learned potential PET-MAD, which knows no charge, relaxed 15 starts, with the guest or its neighbours pushed off each site. r²SCAN relaxed every atom, from each ideal site, keeping each start's symmetry, with each atomic plane's centre held sideways. The plane waves faded out smoothly about a cutoff of 390 eV, with Gaussian smearing of 0.2 eV, and energies are taken to zero width. It was relaxed on 3×3×1 k-points, and its energy is on 6×6×2. The DFT code's search for lower electronic states ran on each final structure, on the coarser mesh, and included magnetic ones. PBEsol and RPBE repeated the main sites as single points on r²SCAN's structures, at 360 and 360 eV. The structures were scaled by 0.989 for PBEsol and 1.011 for RPBE, which brings the pure host to that functional's own volume. There is no spin–orbit coupling, and no vibration or temperature. Neighbours are listed out to 3.51 Å, or to 1.22 times the nearest one's distance if that is more.", "known_errors": "These segregation energies haven't been checked against measurements. Wider or longer cells, or denser k-meshes, moved the energies of ten substitutional solutes in nonmagnetic elemental metals by 0.005 eV (5%) on average, and at most by 0.02. Larger cells weren't tried in compounds. A search with three times the starts and no symmetry changed one of 13 cases drawn at random, none of them an interstitial, by over 0.01 eV. That was Ni in TiN, by 0.06, which can leave its site in several directions. A metal's expansion is an estimate, corrected by the finer mesh's stress and a guessed stiffness, and can differ by 0.05 Å from its relaxed structure's.", "doubts": ["Some of these results are doubtful; see the notes after them."], "segregation_energy_on_the_site_nearest_the_fault's_middle_eV": {"PBEsol": -0.012, "RPBE": -0.042}, "lowest_site_near_the_fault": {"height_ang": -1.85, "segregation_energy_eV": {"PBEsol": -0.231, "RPBE": -0.275}}, "clean_fault_r2SCAN": {"energy_mJ_per_m2": 294, "expansion_along_the_normal_ang": 0.18, "volume_for_each_site_ang3": 17.45}, "perfect_crystal_r2SCAN": {"space_group": "P6_3/mmc (194)", "unstrained_cell_to_which_the_indices_refer": {"a_ang": 2.936, "b_ang": 2.936, "c_ang": 4.639, "alpha": 90.0, "beta": 90.0, "gamma": 120.0}, "bulk_modulus_at_fixed_shape_and_sites_GPa": 117}, "structures_r2SCAN": {"about": "The atoms are those nearest the guest, in Å from it, with z along the fault's normal.", "cell_ang": [[5.872, -9.278, 0.0], [5.872, 9.278, 0.0], [0.44, 0.0, 23.067]], "at_a_height_of_-0.81_ang": ["Pd 0.000 0.000 0.000", "Ti 0.601 0.000 2.441", "Ti -1.314 2.274 -1.091", "Ti -1.314 -2.274 -1.091", "Ti -2.914 0.000 -0.031", "Ti 1.514 2.299 -1.054", "Ti 1.514 -2.299 -1.054", "Ti -0.953 2.388 1.576", "Ti -0.953 -2.388 1.576", "Ti -1.351 0.000 -2.726", "Ti 1.508 0.000 -2.644", "Ti 3.088 0.000 0.116", "Ti 2.053 2.346 1.645", "Ti 2.053 -2.346 1.645", "Ti -2.396 0.000 2.606", "Ti 0.099 2.340 -3.599", "Ti 0.099 -2.340 -3.599", "Ti 3.481 0.000 2.696", "Ti 0.099 4.626 -0.082", "Ti 0.099 -4.626 -0.082", "Ti 0.537 2.291 4.141", "Ti 0.537 -2.291 4.141", "Ti -3.873 -2.310 1.568", "Ti -3.873 2.310 1.568", "Ti -4.292 -2.316 -1.083", "Ti -4.292 2.316 -1.083", "Ti -4.296 0.000 -2.648", "Ti -2.840 -2.318 -3.575", "Ti -2.840 2.318 -3.575", "Ti -0.924 0.000 5.053"], "at_the_reference": ["Pd 0.000 0.000 0.000", "Ti 0.002 -2.289 -1.672", "Ti 0.002 2.289 -1.672", "Ti -1.452 -2.307 0.839", "Ti -1.452 2.307 0.839", "Ti 1.456 -2.308 0.839", "Ti 1.456 2.308 0.839", "Ti 1.414 0.000 2.551", "Ti -1.413 0.000 2.552", "Ti -2.933 0.000 -0.077", "Ti 2.936 0.000 -0.077", "Ti -1.518 0.000 -2.525", "Ti 1.522 0.000 -2.525", "Ti -2.957 -2.353 -1.712", "Ti -2.957 2.353 -1.712", "Ti 2.960 -2.354 -1.712", "Ti 2.960 2.354 -1.712", "Ti 0.002 -2.351 3.424", "Ti 0.002 2.351 3.424", "Ti 0.002 4.569 -0.025", "Ti 0.002 -4.569 -0.025", "Ti -4.370 0.000 2.497", "Ti -1.466 -2.313 -4.227", "Ti -1.466 2.313 -4.227", "Ti 4.373 0.000 2.496", "Ti 1.469 -2.314 -4.226", "Ti 1.469 2.314 -4.226", "Ti -2.927 -2.317 3.386", "Ti -2.927 2.317 3.386", "Ti 2.930 -2.317 3.385"]}, "notes_on_the_results": {"doubts": ["r²SCAN gave the host's atoms moments of up to 0.68 μB, though it isn't a magnet, and magnetised the fault even without a guest. It tends to overstate metals' magnetism."]}, "run_times": ["r²SCAN relaxation of the perfect crystal, in the DFT code (2 atoms): 17 s on 8 vCPUs (AMD EPYC).", "r²SCAN single points of the perfect crystal, in the DFT code (18 atoms): 259 s on 8 vCPUs (AMD EPYC).", "r²SCAN relaxations and single points along a slip, in the DFT code, 2 runs (18 atoms): 1,032 to 3,156 s each on 16 vCPUs (AMD EPYC).", "a search of a guest's sites and forms on the learned potential PET-MAD (144 atoms): 33 s on 16 vCPUs (AMD EPYC).", "r²SCAN runs of the wide cell without a guest, in the DFT code, 2 runs (144 atoms): 153 to 595 s each on 16 vCPUs (AMD EPYC).", "r²SCAN relaxation and single point of a guest at one site, in the DFT code, 5 runs (144 atoms): 6,357 to 7,141 s each on 32 vCPUs (AMD EPYC).", "PBEsol search for the perfect crystal's volume, in the DFT code (2 atoms): 5 s on 8 vCPUs (AMD EPYC).", "PBEsol single points on r²SCAN's structures, in the DFT code, 3 runs (144 atoms): 1,064 to 1,403 s each on 16 vCPUs (AMD EPYC).", "RPBE search for the perfect crystal's volume, in the DFT code (2 atoms): 7 s on 8 vCPUs (AMD EPYC).", "RPBE single points on r²SCAN's structures, in the DFT code, 3 runs (144 atoms): 1,472 to 2,419 s each on 16 vCPUs (AMD EPYC)."]}